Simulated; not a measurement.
{"subject": "a clean grain boundary", "material": "CoSi2 (fluorite)", "boundary": "Σ25 (430)[001] symmetric tilt boundary", "method": "Plane-wave PAW DFT in our DFT code, at 0 K, without vibrations or spin–orbit coupling. The cell is a periodic bicrystal of 132 atoms, with two equivalent boundaries about 12 Å apart. r²SCAN relaxed its atoms (to 0.01 eV/Å, from a shaken start in place of the program's test for saddles) and its third vector, with the other two held at r²SCAN's bulk lattice. The boundary's energy is the bicrystal's excess over the perfect crystal, on the same k-points in the plane. The work of separation is the energy to part one boundary into two faces in the same repeat, so it has no plastic work and no larger reconstruction. The faces are as the cut leaves them, and may keep part of the boundary. r²SCAN relaxed the faces on a coarser mesh, and their energy is on the bicrystal's. The values in PBEsol and RPBE are single points on r²SCAN's structures, scaled evenly to each method's own bulk volume. The bicrystal's mesh has 54 k-points, a Gaussian smearing of 0.15 eV is extrapolated to none, and the smooth cutoff's middle is 510 eV in r²SCAN, 450 eV in PBEsol and 450 eV in RPBE. The search for lower electronic states was on for these energies.", "search": "Potentials only proposed the structures. 9,293 trials, many with annealing, varied the grains' slide and the boundary's number of atoms, in one coincidence cell alone, at the crystal's own composition. Most ran on the learned potential NEP89, and the learned potential PET-MAD ranked the best. The first two searches, which were independent, ended on the same energy. r²SCAN relaxed 4 candidates, and this is the lowest that ended soundly, or the simplest within 0.003 J/m² plus 0.7% of it. The cut is the weakest that the potential found among 106 flat and wavy ones, with the two weakest compared in r²SCAN.", "lab_check": "Our energies of conducting compounds' boundaries have no lab check, as we found no usable measurement.", "our_tests": "These are of samples from all our crystals. Of 62 boundaries searched again, about three times as long and from other seeds, 4 fell by 3 to 5% in energy and no other by over 1%. In 30, grains 1.7 times as thick changed the energy by 1.3% on average (at most 6.5%), and the excess volume by 0.03 Å (10% of its mean). Relaxing 13 again, with no symmetry and the program's own tolerances and test for saddles, left 12 within 0.5%, while one grain of the other transformed. On six, VASP's r²SCAN was within 3% of our DFT code's in the work of separation, and in the energy within 4%, or 0.003 J/m² for a twin of 0.02.", "doubts": ["Its work of separation is an upper bound, as a larger repeat or a further search may find a weaker cut.", "Some of these results are doubtful; see the notes after them."], "geometry": {"relation": "The upper grain is the lower one turned by 180° about the boundary's normal.", "disorientation_deg": 16.3, "lower_grain's_directions": {"x": "[001]", "y": "[3-40]"}, "r²SCAN_lattice_constants_A": [5.316, 5.316, 5.316], "in_series": ["symmetric tilt about [001], at 73.7° (the tilt angle, which is 0° on (100))"]}, "boundary_energy_J_m2": {"r²SCAN": 0.959, "PBEsol": 0.893, "RPBE": 0.807}, "work_of_separation_J_m2": {"r²SCAN": 3.01, "PBEsol": 3.19, "RPBE": 2.37}, "agreement": "The methods agree on the sign of the boundary's energy, and span 16% of r²SCAN's value. The methods agree on the sign of the work of separation, and span 27% of r²SCAN's value.", "r²SCAN_form": {"about": "A bond joins unlike atoms within 2.88 Å, so any between like atoms go uncounted. An atom is disturbed if its nearest shells, of twelve or more atoms, lie, as a root mean square, over a tenth of the shortest bond from their places in either grain. A hole's radius is the distance from its middle to the nearest nucleus. Counts are for one boundary.", "excess_volume_A3_per_A2": -0.07, "repeat_in_coincidence_cells": 1, "repeat's_area_A2": 70.6, "the_boundary's_plane_is": "a mirror", "disturbed_atoms_per_nm2": 53.8, "net_bonds_missing_per_nm2": -2.8, "bonds_cut_in_separation_per_nm2": 22.7, "shortest_distances_A": {"bicrystal": {"Co–Co": 2.58, "Co–Si": 2.17, "Si–Si": 2.41}, "bulk": {"Co–Co": 3.76, "Co–Si": 2.3, "Si–Si": 2.66}}, "roomiest_hole's_radius_A": {"bicrystal": 2.46, "bulk": 2.3}}, "r²SCAN_sites": {"about": "The 12 most disturbed of the boundary's unlike sites, and then the bulk's.", "columns": ["element", "height_over_the_boundary_A", "in_each_repeat", "bonds", "shortest_bond_A", "mean_bond_A", "voronoi_volume_A3", "bader_charge_e", "moment_muB"], "rows": [["Co", 0.0, 1, 8, 2.35, 2.45, 10.6, -0.12, 0.27], ["Co", 0.0, 1, 10, 2.38, 2.53, 12.6, -0.45, 0.0], ["Si", 1.21, 4, 3, 2.19, 2.29, 13.4, 0.32, 0.0], ["Si", 0.0, 2, 3, 2.17, 2.19, 12.6, 0.59, 0.0], ["Co", 1.74, 2, 8, 2.21, 2.26, 10.0, -1.37, 0.0], ["Si", 0.0, 2, 5, 2.36, 2.4, 14.1, 0.39, 0.0], ["Co", 0.0, 1, 8, 2.17, 2.26, 9.9, -1.46, 0.0], ["Co", 2.84, 2, 8, 2.19, 2.3, 10.6, -1.07, 0.0], ["Co", 0.0, 1, 8, 2.37, 2.38, 11.0, -0.79, 0.14], ["Si", 0.0, 2, 5, 2.23, 2.31, 12.5, 0.63, 0.0], ["Si", 2.33, 4, 4, 2.27, 2.41, 14.1, 0.46, 0.0], ["Co", 1.89, 2, 8, 2.27, 2.36, 10.9, -0.91, -0.01], ["Co", "bulk", null, 8, 2.3, 2.3, 10.6, -1.16, 0.0], ["Si", "bulk", null, 4, 2.3, 2.3, 13.5, 0.58, 0.0]]}, "r²SCAN_other_forms": [{"repeat_in_coincidence_cells": 1, "boundary_energy_J_m2": 1.047, "excess_volume_A3_per_A2": 0.04}, {"repeat_in_coincidence_cells": 1, "boundary_energy_J_m2": 1.074, "excess_volume_A3_per_A2": -0.03}], "r²SCAN_structure": {"about": "The relaxed bicrystal, in Cartesian Å. One boundary lies at z = 11.63, and the other at about 0.", "cell": [[5.316, 0.0, 0.0], [-2.658, 13.289, 0.0], [0.0, 0.0, 23.257]], "atoms": ["Si 0.00 1.84 0.00", "Si 2.66 1.84 0.00", "Si 2.60 5.38 0.00", "Si 0.05 9.39 0.00", "Si 0.05 5.38 0.00", "Si 2.61 9.39 0.00", "Co -1.33 7.28 0.00", "Co 1.33 3.55 0.00", "Co 1.33 7.38 0.00", "Co 1.33 11.39 0.00", "Si 0.08 13.03 1.21", "Si 2.57 13.03 1.21", "Co 3.99 1.61 1.74", "Co 3.99 5.43 1.85", "Si -0.04 3.51 1.87", "Si 2.69 3.51 1.87", "Co -1.33 9.04 1.89", "Si 2.57 7.20 2.02", "Si 0.08 7.20 2.02", "Si 0.02 10.82 2.33", "Si 2.64 10.82 2.33", "Co -1.33 12.65 2.84", "Si 2.55 1.32 3.41", "Si 0.11 1.32 3.41", "Co 1.33 3.23 3.67", "Si 2.69 5.10 3.81", "Si -0.03 5.10 3.81", "Co 1.33 6.95 3.92", "Si 2.71 8.77 4.01", "Si -0.05 8.77 4.01", "Co 1.33 10.60 4.20", "Si 2.63 12.45 4.69", "Si 0.03 12.45 4.69", "Co 3.99 1.05 5.12", "Si 2.66 2.94 5.51", "Si 0.00 2.94 5.51", "Co 3.99 4.79 5.72", "Si 0.03 6.64 5.81", "Si 2.63 6.64 5.81", "Co -1.33 8.50 5.91", "Si 2.66 10.35 6.12", "Si 0.00 10.35 6.12", "Co -1.33 12.24 6.51", "Si 2.63 0.84 6.94", "Si 0.03 0.84 6.94", "Co 1.33 2.69 7.43", "Si -0.05 4.52 7.62", "Si 2.71 4.52 7.62", "Co 1.33 6.34 7.71", "Si 2.69 8.19 7.82", "Si -0.03 8.19 7.82", "Co 1.33 10.06 7.96", "Si 0.11 11.97 8.22", "Si 2.55 11.97 8.22", "Co 3.99 0.64 8.79", "Si 2.64 2.47 9.30", "Si 0.02 2.47 9.30", "Si 0.08 6.09 9.61", "Si 2.57 6.09 9.61", "Co 3.99 4.25 9.74", "Si 2.69 9.78 9.76", "Si -0.04 9.78 9.76", "Co -1.33 7.86 9.78", "Co -1.33 11.68 9.88", "Si 2.57 0.26 10.42", "Si 0.08 0.26 10.42", "Si 2.66 11.45 11.63", "Si 0.00 11.45 11.63", "Si 0.05 7.91 11.63", "Si 2.61 3.90 11.63", "Si 2.60 7.91 11.63", "Si 0.05 3.90 11.63", "Co 3.99 6.01 11.63", "Co 1.33 9.74 11.63", "Co 1.33 5.91 11.63", "Co 1.33 1.90 11.63", "Si 2.57 0.26 12.84", "Si 0.08 0.26 12.84", "Co -1.33 11.68 13.37", "Co -1.33 7.86 13.48", "Si 2.69 9.78 13.49", "Si -0.04 9.78 13.49", "Co 3.99 4.25 13.51", "Si 0.08 6.09 13.65", "Si 2.57 6.09 13.65", "Si 2.64 2.47 13.96", "Si 0.02 2.47 13.96", "Co 3.99 0.64 14.46", "Si 0.11 11.97 15.04", "Si 2.55 11.97 15.04", "Co 1.33 10.06 15.30", "Si -0.03 8.19 15.44", "Si 2.69 8.19 15.44", "Co 1.33 6.34 15.55", "Si -0.05 4.52 15.63", "Si 2.71 4.52 15.63", "Co 1.33 2.69 15.82", "Si 0.03 0.84 16.31", "Si 2.63 0.84 16.31", "Co -1.33 12.24 16.75", "Si 0.00 10.35 17.13", "Si 2.66 10.35 17.13", "Co -1.33 8.50 17.35", "Si 2.63 6.64 17.44", "Si 0.03 6.64 17.44", "Co 3.99 4.79 17.54", "Si 0.00 2.94 17.75", "Si 2.66 2.94 17.75", "Co 3.99 1.05 18.14", "Si 0.03 12.45 18.57", "Si 2.63 12.45 18.57", "Co 1.33 10.60 19.06", "Si 2.71 8.77 19.25", "Si -0.05 8.77 19.25", "Co 1.33 6.95 19.34", "Si -0.03 5.10 19.45", "Si 2.69 5.10 19.45", "Co 1.33 3.23 19.58", "Si 2.55 1.32 19.85", "Si 0.11 1.32 19.85", "Co -1.33 12.65 20.42", "Si 0.02 10.82 20.92", "Si 2.64 10.82 20.92", "Si 2.57 7.20 21.24", "Si 0.08 7.20 21.24", "Co -1.33 9.04 21.37", "Si -0.04 3.51 21.39", "Si 2.69 3.51 21.39", "Co 3.99 5.43 21.41", "Co 3.99 1.61 21.51", "Si 2.57 13.03 22.05", "Si 0.08 13.03 22.05"]}, "notes_on_the_results": {"doubts": ["So one of another composition may be lower.", "Few or none of the search's random starts led straight to this form, so a lower one may well exist.", "The grains are distorted even in their middles (an atom's neighbours lie up to 0.20 Å from their places), so the two boundaries interact. ", "Its other forms may differ from it only in their grains' thickness.", "In r²SCAN the bicrystal is spin-polarised.", "In r²SCAN and RPBE the cleaved cell is spin-polarised."]}, "run_times": ["search for the boundary's low forms, on the learned potential NEP89 (in LAMMPS) and the learned potential PET-MAD, 6 runs: 1,347 to 1,822 s each on 16 vCPUs (AMD EPYC, Intel Xeon).", "r²SCAN relaxation of the bulk, in our DFT code (3 atoms): 19 s on 16 vCPUs (AMD EPYC).", "r²SCAN relaxation of one form of the boundary, with single points of it and of the perfect crystal, in our DFT code, 4 runs (132 atoms): 116 to 163 s each on 32 vCPUs (AMD EPYC).", "r²SCAN single points of the bicrystal and the perfect crystal, in our DFT code, 3 runs (132 atoms): 938 to 2,047 s each on 32 vCPUs (AMD EPYC, Intel Xeon).", "search for the weakest cut, on the learned potential PET-MAD (132 atoms): 146 s on 16 vCPUs (AMD EPYC).", "r²SCAN relaxation and single point of the cleaved cell, in our DFT code, 2 runs (132 atoms): 2,141 to 3,643 s each on 32 vCPUs (AMD EPYC, Intel Xeon).", "PBEsol relaxation of the bulk, in our DFT code (3 atoms): 15 s on 16 vCPUs (AMD EPYC).", "PBEsol single points of the bicrystal and the perfect crystal, in our DFT code (132 atoms): 193 s on 32 vCPUs (AMD EPYC).", "PBEsol single point of the cleaved cell, in our DFT code (132 atoms): 239 s on 32 vCPUs (AMD EPYC).", "RPBE relaxation of the bulk, in our DFT code (3 atoms): 15 s on 16 vCPUs (AMD EPYC).", "RPBE single points of the bicrystal and the perfect crystal, in our DFT code (132 atoms): 251 s on 32 vCPUs (AMD EPYC).", "RPBE single point of the cleaved cell, in our DFT code (132 atoms): 287 s on 32 vCPUs (AMD EPYC)."]}